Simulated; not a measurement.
{"film": "amorphous In–Ga–Zn oxide (In:Ga:Zn = 1:1:2)", "defect": "one added O", "series": "Added O atoms in amorphous In–Ga–Zn oxide (In:Ga:Zn = 1:1:2), from site to site", "method": "Plane-wave PAW DFT in our DFT code, at the one k-point (¼, ¼, ¼) and at the film's own fixed lattice. r²SCAN found the structures, with the middle of a smooth cutoff at 330 eV in the searches and then at 540 eV. HSE06, DD-PBE0 and HISS are single points at those structures, at 510 eV. DD-PBE0 has 1/ε∞ = 0.28 of exact exchange, by the film's calculated ε∞, and HISS is a double range-separated hybrid. An even number of electrons was relaxed without spin, and then tested for a lower magnetic state in r²SCAN, but in the hybrids only at a peroxide's saddles with a narrow gap. \"HSE06, relaxed\" is no single point, but has each structure converged again in HSE06. At each charge DFT relaxed starting structures about the site. Where a first round of those gave a form of the wanted sort, with an even number of electrons, a learned potential proposed more. The lowest form of that sort was taken, which needn't be the lowest in the cell. Where hops were searched, it then settled, step by step, into any lower minimum that it reaches with its charge kept, either over less than 0.2 eV or, if that minimum is no hop away, by a way no higher than its lowest hop. The film wasn't annealed about it. At −2 the added O is an oxide ion like the rest, and is taken to be the one that is left over when all O are matched to the perfect film's sites by the least movement. At 0 two O are bonded, as a peroxide. The first starts lay within about 3.5 Å of the chosen O, and were followed wherever they relaxed to. The charge −1, which has one hole within 4.2 Å of the added O, was searched from their forms. A single hole counts as trapped if two atoms have at least 0.45 of its spin in r²SCAN, by Hirshfeld's moments. r²SCAN tends to spread a hole, and to distort the film too little about it. It may find none where a hybrid would, and the hybrids' single points may bind one too weakly. That, or a missed form, would make the correlation energy U too low. So a hole was also relaxed in HSE06 directly, with the metals pushed back from one O near the defect, and the spin set there. It began from r²SCAN's lowest minimum, or from the form with no hole, and r²SCAN's starts may include its result. In \"HSE06, relaxed\", levels and comparisons between sites take the lower of the two forms, unless that hole went over 4.2 Å away. Where it's over 0.1 eV the lower, those comparisons leave out the other methods' values that involve this charge, as a film's means always do. They leave out those values in every method where HSE06's hole didn't stay at the defect, and r²SCAN's lies over 0.2 eV above one that spread or went elsewhere. A hop moves the defect by over 1.5 Å, or changes which anions are bonded to each other. It keeps its charge all the way, and in r²SCAN has a barrier back of at least 0.15 eV. Ways on which the charge leaves for a band weren't aimed at, and don't count. An oxide ion often moves by pushing on the next, so any O within 3 Å of it may make that move. But where the spare's own place moves no more than 1.5 Å, it's called a rearrangement, and isn't ranked among the ion's hops. A peroxide's paths were searched without spin, so a lower one on which its two holes part would be missed. A hop's barrier is r²SCAN's highest saddle over the start, with no zero-point energy or correction for images. Where it has several, those within 0.1 eV of that one were tested too, and some lower ones, as where its prefactor is large. So was every saddle at which a peroxide's bond is over 1.6 Å long, or shared with a third O, as the hybrids raise those. Its rate adds the waiting time over any of them that lengthens the wait by a quarter or more in some method. An untested one may still be the slowest. A rate is along that one way, and counts no time in any minimum but the start. A hop's end may fall further. A single hop may be undone, so these aren't the activation energies of diffusion. Climbing-image nudged elastic bands (NEBs) ran towards the likeliest neighbouring minima. A saddle was sought at each hump, and any that converged was relaxed down both sides, until saddles, or NEBs with no hump, joined the two ends, or a few rounds had run. The lowest hops found are given, with each sort of end in turn. Rates are from harmonic transition-state theory with quantum modes and no thermal expansion, times Skodje and Truhlar's tunnelling factor for a parabolic barrier. A prefactor is one saddle's rate divided by exp(−barrier/kT), so it includes the zero-point energy, which the barrier leaves out. Every method's rate has r²SCAN's prefactor, in which any other mode within 15 cm⁻¹ of zero counts as 15. The modes are the whole cell's, at the lower cutoff. Structures and charges are r²SCAN's. A way that was still unjoined after a few rounds of NEBs was dropped, unless those put it under every joined hop, in which case more were run. In, Ga and Zn count as bonded to O, F or N within 2.65, 2.35 and 2.5 Å, and to Cl within 0.35 more. Two anions are bonded within 2.1 Å, or 2.3 with Cl. A metal's count of O leaves out an added O₂. Its bond to O is broken or made if it passes that length by 0.15 Å on both sides.", "film's_making": "The film is modelled by 8 cubic, periodic and stoichiometric cells of 162 atoms, with no surface and no hydrogen of their own. A learned potential cooled each from a melt, at 30 K/ps from 1,900 to 700 K, at no pressure. Most compositions were cooled more slowly, but those like this one then tend to crystallise. r²SCAN relaxed the cells to zero pressure, though a cube keeps a shear stress of about 1 GPa, and aged them: it put a vacancy (neutral, and +2) or a proton at each O, or a hydride beside each metal atom, relaxed, undid that and relaxed again, and kept any form that was over 0.04 eV lower with no O–O or metal–metal bond. A wider search can still find lower ones. A sputtered or ALD film isn't made so, and its structure may differ.", "known_errors": "At 14 sites of seven such defects in two compositions, r²SCAN's search was repeated with about twice the starts and paths. Two, of F and Cl in an O's place, found lower starts and hadn't ended. Of the others' 14 lowest barriers, eight stayed within 0.05 eV, and six fell, by 3 to 23%, so a lower hop is often missed. Converged again in cells four times as large, in r²SCAN at the lower cutoff, 13 barriers moved by 0.06 eV (root mean square; 4% of their mean), and one of them by about 20%. Another, which moves 26 atoms, didn't converge there. At the same structures, 94 r²SCAN barriers, none of them O₂'s, differed in VASP by 0.05 eV (root mean square; 4% of their mean), and the oxide ion's by 9%. Against the RPA at the same structures, 131 barriers of F, Cl, N₂ and the oxide ion differed by 8% in r²SCAN, 4% in HSE06, 5% in DD-PBE0 and 14% in HISS (root mean squares, over their mean of 1.3 eV). But 31 of a peroxide were on average 5% under the RPA's in r²SCAN, and 28% over it in HSE06, 33% in DD-PBE0 and 55% in HISS. These defects' prefactors weren't tested, and nor was the harmonic approximation.", "lab_check": "We know of no measured barrier or rate that is surely this defect's, so these values are unchecked.", "cell": {"atoms": "In18 Ga18 Zn36 O90", "side_Å": 12.81, "film's_density_g/cm³": 5.67}, "site": "cell 1, site 73, an O that was chosen at random, apart from its cell's others, though its defect then led to a lower form of the cell", "charges": [{"charge": "−2", "start": {"it_is": "an oxide ion", "its_anions": [{"atom": "O", "its_metals_(and_how_many_O_each_has)": "Ga at 1.90 Å (5 O), Zn at 2.14 Å (5 O), In at 2.19 Å (5 O), In at 2.27 Å (5 O)", "Bader_charge_e": -1.33}]}, "other_charges'_lowest_forms,_with_electrons_at_the_conduction_edge": {"0": {"away_Å": 6.1, "over_this_start,_with_that_move_but_no_barrier_eV": {"r²SCAN": 1.6, "HSE06": 1.94, "DD-PBE0": 2.77, "HISS": 2.74, "HSE06, relaxed": 2.01}}, "−1": {"away_Å": 1.0, "over_this_start,_with_that_move_but_no_barrier_eV": {"r²SCAN": 0.91, "HSE06": 1.29, "DD-PBE0": 1.73, "HISS": 1.82, "HSE06, relaxed": 1.32}}}, "search": "43 relaxations at neighbouring places, 33 NEBs and 32 saddles, some of which may be the same", "hops": [{"hop": "the spare oxide ion moves on", "the_spare's_place_moves,_whichever_O_takes_it,_by_Å": 4.05, "saddles_on_the_way": 1, "film's_change": {"furthest_move": "O by 1.65 Å", "move_over_0.5_Å": "5 O, 1 Ga, 1 In and 2 Zn", "bonds_broken": "2 In–O, 1 Ga–O and 2 Zn–O", "bonds_made": "3 In–O, 2 Ga–O and 3 Zn–O"}, "saddle": {"its_unstable_mode_moves_most": "O", "moving_O's_metals": "Zn at 1.94 Å (4 O), In at 2.09 Å (5 O)", "atoms_within_3.5_Å_of_the_moving_O_xyz": "O 0.00 0.00 0.00; Zn 1.69 -0.07 0.95; In 0.24 0.38 -2.04; Ga -0.43 -2.08 1.17; Zn -2.09 0.66 1.52; O -2.11 -1.26 1.25; O 1.48 -2.05 1.10; O 0.42 -1.70 -2.34; O -0.98 2.32 1.52; O 0.23 2.52 -1.76; In -1.42 2.82 -0.45; Zn -3.06 -0.98 -0.51; O -3.07 1.10 -0.27; O 1.84 1.07 2.49; In 1.51 -2.83 -0.96; O 3.39 0.42 0.06; O -0.44 -3.39 -0.16; O -1.59 0.34 -3.04; Zn 0.24 1.70 3.04", "imaginary_wavenumber_cm⁻¹": 69}, "end": {"it_is": "an oxide ion", "its_anions": [{"atom": "O", "its_metals_(and_how_many_O_each_has)": "Zn at 1.93 Å (4 O), Ga at 2.13 Å (5 O), In at 2.17 Å (5 O), In at 2.28 Å (6 O)", "Bader_charge_e": -1.3}]}, "end_over_the_start_eV": {"r²SCAN": 0.23, "HSE06": 0.26, "DD-PBE0": 0.29, "HISS": 0.48, "HSE06, relaxed": 0.27}, "barrier_eV": {"r²SCAN": 0.59, "HSE06": 0.72, "DD-PBE0": 0.76, "HISS": 0.98, "HSE06, relaxed": 0.72}, "barrier's_range_across_methods": {"eV": 0.38, "percent_of_their_mean": 51}, "zero-point_change_eV": -0.09, "rates": {"100 °C": {"prefactor_THz": 1900.0, "log10_of_the_rate_per_second": {"r²SCAN": 7.3, "HSE06": 5.6, "DD-PBE0": 5.0, "HISS": 2.1, "HSE06, relaxed": 5.6}, "range_in_decades": 5.2}, "250 °C": {"prefactor_THz": 1400.0, "log10_of_the_rate_per_second": {"r²SCAN": 9.4, "HSE06": 8.2, "DD-PBE0": 7.8, "HISS": 5.7, "HSE06, relaxed": 8.2}, "range_in_decades": 3.7}, "400 °C": {"prefactor_THz": 1200.0, "log10_of_the_rate_per_second": {"r²SCAN": 10.6, "HSE06": 9.7, "DD-PBE0": 9.4, "HISS": 7.8, "HSE06, relaxed": 9.7}, "range_in_decades": 2.9}}, "notes": ["Its prefactor is unusually large, as the modes are much softer at the saddle. The harmonic rate may be too high."]}, {"hop": "the spare oxide ion moves on", "the_spare's_place_moves,_whichever_O_takes_it,_by_Å": 4.71, "saddles_on_the_way": 2, "film's_change": {"furthest_move": "O by 3.06 Å", "move_over_0.5_Å": "5 O and 2 Zn", "bonds_broken": "3 In–O, 1 Ga–O and 3 Zn–O", "bonds_made": "5 In–O, 1 Ga–O and 3 Zn–O"}, "saddle": {"its_unstable_mode_moves_most": "O", "moving_O's_metals": "Ga at 1.78 Å (4 O), In at 2.08 Å (6 O), Zn at 2.20 Å (5 O)", "atoms_within_3.5_Å_of_the_moving_O_xyz": "O 0.00 0.00 0.00; Ga -0.16 1.25 -1.26; In -1.70 -0.80 0.88; Zn 0.60 1.49 1.50; O 1.25 2.27 -0.41; O -0.47 0.42 2.62; O 0.55 0.46 -2.71; O -0.69 -2.71 0.76; Zn 1.70 -0.96 -2.17; O 2.43 0.61 1.61; O -2.90 -0.27 -0.76; Zn 2.91 1.13 -0.22; Zn 2.29 -1.24 1.86; O -1.59 2.34 -1.59; In -0.61 -3.21 -1.18", "imaginary_wavenumber_cm⁻¹": 75}, "end": {"it_is": "an oxide ion", "its_anions": [{"atom": "O", "its_metals_(and_how_many_O_each_has)": "Zn at 1.98 Å (5 O), Zn at 1.99 Å (4 O), Ga at 2.02 Å (5 O), In at 2.14 Å (6 O)", "Bader_charge_e": -1.31}]}, "end_over_the_start_eV": {"r²SCAN": -0.02, "HSE06": -0.04, "DD-PBE0": -0.05, "HISS": -0.06, "HSE06, relaxed": -0.05}, "barrier_eV": {"r²SCAN": 0.87, "HSE06": 0.82, "DD-PBE0": 0.8, "HISS": 0.71, "HSE06, relaxed": 0.82}, "barrier's_range_across_methods": {"eV": 0.17, "percent_of_their_mean": 21}, "zero-point_change_eV": 0.04, "rates": {"100 °C": {"prefactor_THz": 0.65, "log10_of_the_rate_per_second": {"r²SCAN": 0.0, "HSE06": 0.7, "DD-PBE0": 1.0, "HISS": 2.2, "HSE06, relaxed": 0.8}, "range_in_decades": 2.2}, "250 °C": {"prefactor_THz": 0.85, "log10_of_the_rate_per_second": {"r²SCAN": 3.5, "HSE06": 4.0, "DD-PBE0": 4.2, "HISS": 5.1, "HSE06, relaxed": 4.1}, "range_in_decades": 1.6}, "400 °C": {"prefactor_THz": 0.95, "log10_of_the_rate_per_second": {"r²SCAN": 5.4, "HSE06": 5.8, "DD-PBE0": 6.0, "HISS": 6.7, "HSE06, relaxed": 5.9}, "range_in_decades": 1.2}}}], "barriers_of_the_other_hops_that_were_found,_in_r²SCAN_at_the_lower_cutoff_eV": [0.99, 1.42, 1.58, 2.33], "notes": ["While its hops were searched, it settled 0.21 eV under the first search's lowest form, in r²SCAN, and they start from there."]}, {"charge": "0", "start": {"it_is": "a peroxide ion", "bonds": ["O–O at 1.471 Å"], "its_anions": [{"atom": "O", "its_metals_(and_how_many_O_each_has)": "Zn at 1.99 Å (4 O), In at 2.22 Å (6 O)", "Bader_charge_e": -0.7}, {"atom": "O", "its_metals_(and_how_many_O_each_has)": "Zn at 1.98 Å (4 O), In at 2.12 Å (6 O)", "Bader_charge_e": -0.7}]}, "other_charges'_lowest_forms,_with_electrons_at_the_conduction_edge": {"−1": {"away_Å": 5.4, "over_this_start,_with_that_move_but_no_barrier_eV": {"r²SCAN": -0.69, "HSE06": -0.65, "DD-PBE0": -1.04, "HISS": -0.92, "HSE06, relaxed": -0.69}}, "−2": {"away_Å": 6.1, "over_this_start,_with_that_move_but_no_barrier_eV": {"r²SCAN": -1.6, "HSE06": -1.94, "DD-PBE0": -2.77, "HISS": -2.74, "HSE06, relaxed": -2.01}}}, "search": "36 relaxations at neighbouring places, 13 NEBs and 17 saddles, some of which may be the same", "hops": [{"hop": "the O–O bond passes to another pair of O", "saddles_on_the_way": 1, "film's_change": {"furthest_move": "O by 2.05 Å", "move_over_0.5_Å": "3 O", "bonds_broken": "1 Ga–O and 1 Zn–O", "bonds_made": "1 Ga–O and 1 Zn–O"}, "saddle": {"its_unstable_mode_moves_most": "O", "bonds": ["O–O at 1.816 Å"], "its_anions": [{"atom": "O", "its_metals_(and_how_many_O_each_has)": "Zn at 2.01 Å (5 O), Ga at 2.11 Å (6 O), Zn at 2.23 Å (5 O), In at 2.34 Å (6 O)", "Bader_charge_e": -0.95}, {"atom": "O", "its_metals_(and_how_many_O_each_has)": "Ga at 2.09 Å (6 O), In at 2.16 Å (6 O), Zn at 2.26 Å (5 O)", "Bader_charge_e": -0.7}], "moving_O's_metals": "Ga at 2.09 Å (6 O), In at 2.16 Å (6 O), Zn at 2.26 Å (5 O)", "atoms_within_3.5_Å_of_the_moving_O_xyz": "O 0.00 0.00 0.00; O -1.53 0.91 0.37; Ga 0.23 2.07 0.24; O 1.52 -1.18 -0.93; In -1.54 -0.69 -1.34; Zn -1.35 -0.58 1.72; O 0.47 1.97 -1.70; Zn 1.85 0.56 -1.84; O -1.99 -1.91 0.46; O 0.54 1.79 2.12; O 0.24 -0.89 2.95; O 2.83 0.13 1.39; Ga 1.62 0.43 2.77; Zn 0.79 -2.88 -1.60", "imaginary_wavenumber_cm⁻¹": 237}, "end": {"it_is": "a peroxide ion", "bonds": ["O–O at 1.485 Å"], "its_anions": [{"atom": "O", "its_metals_(and_how_many_O_each_has)": "Ga at 1.95 Å (5 O), In at 2.11 Å (5 O), Zn at 2.38 Å (5 O)", "Bader_charge_e": -0.74}, {"atom": "O", "its_metals_(and_how_many_O_each_has)": "Zn at 1.98 Å (5 O), Zn at 1.99 Å (5 O)", "Bader_charge_e": -0.69}]}, "end_over_the_start_eV": {"r²SCAN": 0.46, "HSE06": 0.46, "DD-PBE0": 0.45, "HISS": 0.44, "HSE06, relaxed": 0.45}, "barrier_eV": {"r²SCAN": 1.1, "HSE06": 1.47, "DD-PBE0": 1.54, "HISS": 1.81, "HSE06, relaxed": 1.48}, "barrier's_range_across_methods": {"eV": 0.71, "percent_of_their_mean": 48}, "zero-point_change_eV": -0.06, "rates": {"100 °C": {"prefactor_THz": 68.0, "log10_of_the_rate_per_second": {"r²SCAN": -1.0, "HSE06": -6.1, "DD-PBE0": -7.0, "HISS": -10.6, "HSE06, relaxed": -6.2}, "range_in_decades": 9.6}, "250 °C": {"prefactor_THz": 52.0, "log10_of_the_rate_per_second": {"r²SCAN": 3.1, "HSE06": -0.5, "DD-PBE0": -1.1, "HISS": -3.7, "HSE06, relaxed": -0.5}, "range_in_decades": 6.8}, "400 °C": {"prefactor_THz": 46.0, "log10_of_the_rate_per_second": {"r²SCAN": 5.4, "HSE06": 2.6, "DD-PBE0": 2.1, "HISS": 0.1, "HSE06, relaxed": 2.6}, "range_in_decades": 5.3}}}], "barriers_of_the_other_hops_that_were_found,_in_r²SCAN_at_the_lower_cutoff_eV": [1.18, 1.41, 1.43, 1.48, 1.6, 1.6, 1.97], "notes": ["r²SCAN's search also met a minimum 0.34 eV under the start, with the defect 4.5 Å away and 3 of the atoms moved by over 0.5 Å.", "In r²SCAN, HSE06, DD-PBE0, HISS and relaxed HSE06, another charge's lowest form lies under the top of every hop that was found, so it may sooner change its charge in a film that has free electrons. Doing so in place may take more."]}], "note_on_the_runs": "A run of rough relaxations has up to four, with the time of all and the steps of the longest.", "run_times": ["rough r²SCAN relaxations of a search, in our DFT code, 54 runs (163 atoms): 259 to 4,051 s each on 4 vCPUs (AMD EPYC, AMD EPYC 9755, Intel Xeon).", "rough r²SCAN bands, with their saddles and descents, in our DFT code, 111 runs (163 atoms): 170 to 8,851 s each on 4 vCPUs (AMD EPYC, AMD EPYC 9755, Intel Xeon).", "r²SCAN saddle search and single point, in our DFT code, 3 runs (163 atoms): 260 to 640 s each on 8 vCPUs (AMD EPYC, Intel Xeon).", "single points in HSE06, DD-PBE0, HISS, with the search for lower states, in our DFT code, 6 runs (163 atoms): 37 to 61 s each on one H100.", "HSE06 saddle search and single point, in our DFT code, 3 runs (163 atoms): 28 to 52 s each on one H100.", "r²SCAN relaxation and single point, in our DFT code, 3 runs (163 atoms): 227 to 371 s each on 8 vCPUs (AMD EPYC 9755, Intel Xeon).", "HSE06 relaxation and single point, in our DFT code, 3 runs (163 atoms): 21 to 27 s each on one H100.", "the whole cell's rough r²SCAN force constants, by finite differences, in our DFT code, 6 runs (163 atoms): 173 to 200 s each on one H100.", "single points in r²SCAN, HSE06, DD-PBE0, HISS, with the search for lower states, in our DFT code, 2 runs (163 atoms): 45 to 64 s each on one H100."]}